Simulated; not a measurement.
{"reaction": "SiHCl3 + (CH3)2NNH2 → SiHCl2NHN(CH3)2 + HCl", "what": "Protolysis in the gas: the CH3N(CH3)NH of (CH3)2NNH2 takes the place of Cl on Si, and that leaves with its H.", "about": "One reaction of two uncharged molecules in the gas. The first is a precursor for atomic layer or chemical vapour deposition, a fragment of one or the product of its earlier exchanges, and the other a co-reactant, etchant, by-product or radical that it may meet. Such reactions run where doses overlap, and are only analogues of those on a surface. The reaction was listed by rule, so the same pair may react faster in another way, and its molecules may never have been made. Each is taken as a monomer, though some, such as BH3 and many of Al's, dimerise. Formulas show which atoms are joined, and no multiple bonds.", "method": {"program": "PySCF 2.15.1, in Gaussian basis sets with density fitting. Elements beyond Kr have scalar-relativistic core potentials, and lighter ones no relativity.", "search": "The learned potential OrbMol-v2 searched each molecule's shapes, conformers and spins. It sought the path from random guesses with the bonds half made, and by drawing the free molecules together, and followed each saddle down on both sides. Isomers of one complex are taken to interconvert freely.", "structures": "The lowest few forms of each molecule and the lowest path's saddles were relaxed in ωB97X-D3(BJ), in def2-TZVP with def2-SVP on C and H. So were that path's intermediates, and the reactants' complex and the deepest one where the potential binds them by over 34 kJ/mol, in one whole spin. That functional also gave the harmonic vibrations (by finite differences), the dipoles, the Mayer bond orders and the Hirshfeld charges, whose free atoms are spherical, spin-restricted Hartree–Fock ones.", "energies": "Single points on those structures in def2-TZVPD, with no counterpoise correction. ωB97M-V is the main method, and each molecule has the spin that is lowest in it. Open shells are unrestricted, and so is a singlet saddle, pair's complex or molecule with a partly filled d shell, where ωB97X-D3(BJ) finds that lower. Those states were tested for stability only in that functional, from which the others start. The d⁰ molecules of Cr, Ru and Os were tested too, unless a doubt says otherwise, but are taken as open shells only where all four functionals prefer that by 8 kJ/mol or more, since exact exchange favours it. Other singlet molecules are restricted and untested. r²SCAN has no exact exchange, and usually puts barriers too low. Spin–orbit coupling is left out, but for the levels of free O, OH and halogen atoms, which are from separate first-order PBE0 runs in our DFT code.", "CCSD(T)": "On restricted Hartree–Fock orbitals with a frozen core, in def2-TZVPP, plus MP2's change on going to def2-QZVPP. It isn't extrapolated to a complete basis. Transition metals' outer s and p shells, and the d shells of Ga to Br and In to I, are correlated in these valence bases with no counterpoise correction, which overbinds their saddles and complexes (by up to 26 kJ/mol, or 39%, in a few tests in MP2).", "thermal_terms": "Ideal gases at 1 bar, of rigid rotors with unscaled harmonic vibrations, each in one conformer. The entropy of modes under about 100 cm⁻¹ is damped by Grimme's formula. All the methods share these terms.", "rates": "Transition-state theory from the free reactants over each saddle, with Eckart's tunnelling. That is in series with their meeting, as hard spheres 5 Å across, and with the products' parting, by detailed balance with such a meeting (or for a single product, with its falling apart at kT/h). They're forward rates, in the limit of high pressure, with any complex in a steady state. An error of 10 kJ/mol changes one eightfold at 300 °C. The shared entropies' error can be tenfold too, and isn't in the spread."}, "known_errors": ["Against measurements on small molecules, ωB97M-V missed three of our five marks. Its reaction enthalpies are off by 7 kJ/mol on average (8%) in 27 cases with no transition metal, which passed, and by 20 (24%) in 14 with one, which missed. Its 16 rates of abstraction are off threefold on average, which passed. Its 12 other rates are off twentyfold, and their changes between like cases by 106%, which missed. The worst are its only two of transition metals: Ti(NMe2)4 with NH3 is ten million times too slow, for no known reason, and Fe(CO)4 with H2, which changes spin, 20,000 times too fast. Its 20 activation energies are off by 7 kJ/mol (42%), which missed. In that order CCSD(T), which lacks that Ti case, is off by 6%, 16%, elevenfold, eightfold and 21%. Four more cases have no calculated rate. Nearly all the rates are of silanes and germanes, and none is of Mo, W, Ru, Rh or Ir, nor of an exchange between centres, a silylation, an addition to an oxo or a transfer of O.", "In 47 random cases with a rate, most of them small, a separate search from other random starts gave one over ten times higher in 1 (2%), by 300,000 times, and over ten times lower in 2.", "DFT refines only the potential's lowest saddle for a stage, unless that fails. "], "molecules": {"SiHCl3": {"spin": "singlet", "reacting_bonds": ["Si–Cl 2.03 Å, order 1.22"], "charges_e": ["Si +0.35"], "dipole_D": 0.83, "symmetry_number": 3}, "(CH3)2NNH2": {"spin": "singlet", "reacting_bonds": ["H–N 1.01 Å, order 0.99"], "dipole_D": 1.7, "symmetry_number": 1}, "SiHCl2NHN(CH3)2": {"spin": "singlet", "reacting_bonds": ["Si–N 1.69 Å, order 1.20; summed over that group's 2 donor atoms, 1.26"], "charges_e": ["Si +0.37"], "dipole_D": 3.15, "symmetry_number": 1}, "HCl": {"spin": "singlet", "reacting_bonds": ["H–Cl 1.28 Å, order 0.99"], "dipole_D": 1.26, "symmetry_number": 1}}, "reaction_enthalpy_at_298_K_kJ_mol": {"ωB97M-V": 13.5, "PW6B95-D3(BJ)": 16.6, "PBE0-D3(BJ)": 16.4, "r²SCAN-D4": 16.8, "CCSD(T)": 11.8, "range": "5.0 kJ/mol, 33% of their mean size", "signs": "agree"}, "of_which_zero_point_kJ_mol": -12.6, "reaction_entropy_at_298_K_J_mol_K": -19.5, "ωB97M-V_reaction_free_energy_at_1_bar_kJ_mol": {"100 °C": 21.4, "200 °C": 24.0, "300 °C": 26.6, "400 °C": 29.2}, "paths": [{"whole_spin": "singlet", "tries": 160, "path": "The lowest found. A lower one may exist.", "stages": [{"saddle_between": "the reactants' complex and the products' complex, by descents on the potential, whose saddle is like this one", "imaginary_mode_cm-1": "146i", "enthalpy_over_the_free_reactants_at_298_K_kJ_mol": {"ωB97M-V": 45.1, "PW6B95-D3(BJ)": 49.2, "PBE0-D3(BJ)": 39.0, "r²SCAN-D4": 40.1, "CCSD(T)": 49.1, "range": "10.2 kJ/mol, 23% of their mean size", "signs": "agree"}, "of_which_zero_point_kJ_mol": 1.1, "entropy_at_298_K_J_mol_K": -179.7, "parting": ["Si–Cl 2.89 Å, order 0.31", "H–N 1.10 Å, order 0.71"], "forming": ["Si–N 1.84 Å, order 0.85; summed over that group's 2 donor atoms, 0.90", "H–Cl 1.80 Å, order 0.36"], "charge_on_the_first_reactants_atoms_e": -0.32, "structure_Å": "Cl 0.00 0.00 0.00; Si -1.55 -1.19 -0.65; H -1.33 -2.49 -0.04; Cl -3.21 -0.12 -0.24; Cl -3.34 -3.04 -1.96; C -0.28 -2.78 -3.88; H 0.68 -3.27 -4.08; H -0.67 -2.34 -4.82; H -1.00 -3.53 -3.51; N -0.07 -1.76 -2.85; C 0.85 -0.72 -3.28; H 1.01 0.01 -2.48; H 1.81 -1.19 -3.52; H 0.48 -0.19 -4.19; N -1.33 -1.18 -2.48; H -2.15 -1.88 -2.68; H -1.51 -0.28 -2.94"}], "lowest_complexes_found": [{"what": "the reactants' complex", "enthalpy_over_the_free_reactants_at_298_K_kJ_mol": {"ωB97M-V": -28.9, "PW6B95-D3(BJ)": -25.7, "PBE0-D3(BJ)": -27.2, "r²SCAN-D4": -25.3, "range": "3.6 kJ/mol, 13% of their mean size", "signs": "agree"}, "entropy_at_298_K_J_mol_K": -173.4, "parting": ["Si–Cl 2.06 Å, order 1.08", "H–N 1.01 Å, order 0.98"], "forming": ["Si–N 2.36 Å, order 0.34", "H–Cl 2.51 Å, order 0.04"], "charge_on_the_first_reactants_atoms_e": -0.17}]}], "rates": {"°C": [100, 200, 300, 400], "log10_rate_constant_cm3_per_molecule_and_s": {"ωB97M-V": [-22.2, -20.8, -19.8, -19.1], "PW6B95-D3(BJ)": [-22.8, -21.2, -20.2, -19.5], "PBE0-D3(BJ)": [-21.3, -20.1, -19.3, -18.7], "r²SCAN-D4": [-21.5, -20.2, -19.4, -18.7], "CCSD(T)": [-22.8, -21.2, -20.2, -19.4], "range": [1.5, 1.1, 0.9, 0.8]}, "ωB97M-V_log10_chance_per_collision": [-12.7, -11.4, -10.4, -9.8], "ωB97M-V_limited_at_300_°C_by": "a saddle", "ωB97M-V_tunnelling_factor_at_the_highest_saddle": [1.0, 1.0, 1.0, 1.0]}, "run_times": ["search over shapes, conformers and spins, with the learned potential OrbMol-v2, 4 runs (2 to 15 atoms): 10 to 32 s each on 4 vCPUs (AMD EPYC, Intel Xeon).", "ωB97X-D3(BJ) relaxations and vibrations, and single points in four functionals, in PySCF, 2 runs (5 to 15 atoms): 83 to 460 s each on 8 vCPUs (AMD EPYC, Intel Xeon).", "ωB97X-D3(BJ) relaxations and vibrations, and single points in four functionals, in PySCF, 2 runs (2 to 12 atoms): 8 to 291 s each on 4 vCPUs (AMD EPYC).", "search for a reaction's path, with the learned potential OrbMol-v2, 2 runs (17 atoms): 448 to 612 s each on 16 vCPUs (AMD EPYC).", "ωB97X-D3(BJ) saddle search and vibrations, and single points in four functionals, in PySCF (17 atoms): 1,324 s on 8 vCPUs (AMD EPYC).", "ωB97X-D3(BJ) relaxation of a complex, its vibrations, and single points in four functionals, in PySCF (17 atoms): 1,017 s on 8 vCPUs (AMD EPYC).", "CCSD(T) in a triple-zeta basis, and MP2 in that and a quadruple-zeta one, in PySCF (17 atoms): 2,839 s on 32 vCPUs (AMD EPYC).", "CCSD(T) in a triple-zeta basis, and MP2 in that and a quadruple-zeta one, in PySCF, 2 runs (2 to 5 atoms): 4 to 143 s each on 4 vCPUs (AMD EPYC).", "CCSD(T) in a triple-zeta basis, and MP2 in that and a quadruple-zeta one, in PySCF (12 atoms): 357 s on 8 vCPUs (AMD EPYC).", "CCSD(T) in a triple-zeta basis, and MP2 in that and a quadruple-zeta one, in PySCF (15 atoms): 2,364 s on 16 vCPUs (AMD EPYC)."]}